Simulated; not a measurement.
{"film": "amorphous In–Ga oxide (In:Ga = 3:1)", "defect": "one added O", "series": "Added O atoms in amorphous In–Ga oxide (In:Ga = 3:1), from site to site", "method": "Plane-wave PAW DFT in our DFT code, at the one k-point (¼, ¼, ¼) and at the film's own fixed lattice. r²SCAN found the structures, with the middle of a smooth cutoff at 330 eV in the searches and then at 540 eV. HSE06, DD-PBE0 and HISS are single points at those structures, at 510 eV. DD-PBE0 has 1/ε∞ = 0.255 of exact exchange, by the film's calculated ε∞, and HISS is a double range-separated hybrid. An even number of electrons was relaxed without spin, and then tested for a lower magnetic state in r²SCAN, but in the hybrids only at a peroxide's saddles with a narrow gap. \"HSE06, relaxed\" is no single point, but has each structure converged again in HSE06. At each charge DFT relaxed starting structures about the site. Where a first round of those gave a form of the wanted sort, with an even number of electrons, a learned potential proposed more. The lowest form of that sort was taken, which needn't be the lowest in the cell. Where hops were searched, it then settled, step by step, into any lower minimum that it reaches with its charge kept, either over less than 0.2 eV or, if that minimum is no hop away, by a way no higher than its lowest hop. The film wasn't annealed about it. At −2 the added O is an oxide ion like the rest, and is taken to be the one that is left over when all O are matched to the perfect film's sites by the least movement. At 0 two O are bonded, as a peroxide. The first starts lay within about 3.5 Å of the chosen O, and were followed wherever they relaxed to. The charge −1, which has one hole within 4.2 Å of the added O, was searched from their forms. A single hole counts as trapped if two atoms have at least 0.45 of its spin in r²SCAN, by Hirshfeld's moments. r²SCAN tends to spread a hole, and to distort the film too little about it. It may find none where a hybrid would, and the hybrids' single points may bind one too weakly. That, or a missed form, would make the correlation energy U too low. So a hole was also relaxed in HSE06 directly, with the metals pushed back from one O near the defect, and the spin set there. It began from r²SCAN's lowest minimum, or from the form with no hole, and r²SCAN's starts may include its result. In \"HSE06, relaxed\", levels and comparisons between sites take the lower of the two forms, unless that hole went over 4.2 Å away. Where it's over 0.1 eV the lower, those comparisons leave out the other methods' values that involve this charge, as a film's means always do. They leave out those values in every method where HSE06's hole didn't stay at the defect, and r²SCAN's lies over 0.2 eV above one that spread or went elsewhere. A hop moves the defect by over 1.5 Å, or changes which anions are bonded to each other. It keeps its charge all the way, and in r²SCAN has a barrier back of at least 0.15 eV. Ways on which the charge leaves for a band weren't aimed at, and don't count. An oxide ion often moves by pushing on the next, so any O within 3 Å of it may make that move. But where the spare's own place moves no more than 1.5 Å, it's called a rearrangement, and isn't ranked among the ion's hops. A peroxide's paths were searched without spin, so a lower one on which its two holes part would be missed. A hop's barrier is r²SCAN's highest saddle over the start, with no zero-point energy or correction for images. Where it has several, those within 0.1 eV of that one were tested too, and some lower ones, as where its prefactor is large. So was every saddle at which a peroxide's bond is over 1.6 Å long, or shared with a third O, as the hybrids raise those. Its rate adds the waiting time over any of them that lengthens the wait by a quarter or more in some method. An untested one may still be the slowest. A rate is along that one way, and counts no time in any minimum but the start. A hop's end may fall further. A single hop may be undone, so these aren't the activation energies of diffusion. Climbing-image nudged elastic bands (NEBs) ran towards the likeliest neighbouring minima. A saddle was sought at each hump, and any that converged was relaxed down both sides, until saddles, or NEBs with no hump, joined the two ends, or a few rounds had run. The lowest hops found are given, with each sort of end in turn. Rates are from harmonic transition-state theory with quantum modes and no thermal expansion, times Skodje and Truhlar's tunnelling factor for a parabolic barrier. A prefactor is one saddle's rate divided by exp(−barrier/kT), so it includes the zero-point energy, which the barrier leaves out. Every method's rate has r²SCAN's prefactor, in which any other mode within 15 cm⁻¹ of zero counts as 15. The modes are the whole cell's, at the lower cutoff. Structures and charges are r²SCAN's. A way that was still unjoined after a few rounds of NEBs was dropped, unless those put it under every joined hop, in which case more were run. In, Ga and Zn count as bonded to O, F or N within 2.65, 2.35 and 2.5 Å, and to Cl within 0.35 more. Two anions are bonded within 2.1 Å, or 2.3 with Cl. A metal's count of O leaves out an added O₂. Its bond to O is broken or made if it passes that length by 0.15 Å on both sides.", "film's_making": "The film is modelled by 8 cubic, periodic and stoichiometric cells of 180 atoms, with no surface and no hydrogen of their own. A learned potential cooled each from a melt, at 10 K/ps from 1,900 to 700 K, at no pressure. r²SCAN relaxed the cells to zero pressure, though a cube keeps a shear stress of about 1 GPa, and aged them: it put a vacancy (neutral, and +2) or a proton at each O, or a hydride beside each metal atom, relaxed, undid that and relaxed again, and kept any form that was over 0.04 eV lower with no O–O or metal–metal bond. A wider search can still find lower ones. A sputtered or ALD film isn't made so, and its structure may differ.", "known_errors": "At 14 sites of seven such defects in two compositions, r²SCAN's search was repeated with about twice the starts and paths. Two, of F and Cl in an O's place, found lower starts and hadn't ended. Of the others' 14 lowest barriers, eight stayed within 0.05 eV, and six fell, by 3 to 23%, so a lower hop is often missed. Converged again in cells four times as large, in r²SCAN at the lower cutoff, 13 barriers moved by 0.06 eV (root mean square; 4% of their mean), and one of them by about 20%. Another, which moves 26 atoms, didn't converge there. At the same structures, 94 r²SCAN barriers, none of them O₂'s, differed in VASP by 0.05 eV (root mean square; 4% of their mean), and the oxide ion's by 9%. Against the RPA at the same structures, 131 barriers of F, Cl, N₂ and the oxide ion differed by 8% in r²SCAN, 4% in HSE06, 5% in DD-PBE0 and 14% in HISS (root mean squares, over their mean of 1.3 eV). But 31 of a peroxide were on average 5% under the RPA's in r²SCAN, and 28% over it in HSE06, 33% in DD-PBE0 and 55% in HISS. These defects' prefactors weren't tested, and nor was the harmonic approximation.", "lab_check": "We know of no measured barrier or rate that is surely this defect's, so these values are unchecked.", "cell": {"atoms": "In54 Ga18 O108", "side_Å": 13.28, "film's_density_g/cm³": 6.51}, "site": "cell 6, site 172, an O that was chosen at random, apart from its cell's others", "charges": [{"charge": "−2", "start": {"it_is": "an oxide ion", "its_anions": [{"atom": "O", "its_metals_(and_how_many_O_each_has)": "In at 2.13 Å (5 O), In at 2.17 Å (6 O), In at 2.26 Å (6 O), In at 2.38 Å (6 O)", "Bader_charge_e": -1.3}]}, "other_charges'_lowest_forms,_with_electrons_at_the_conduction_edge": {"0": {"away_Å": 7.4, "over_this_start,_with_that_move_but_no_barrier_eV": {"r²SCAN": 1.36, "HSE06": 1.6, "DD-PBE0": 2.25, "HISS": 2.51, "HSE06, relaxed": 1.65}}, "−1": {"away_Å": 0.1, "over_this_start,_with_that_move_but_no_barrier_eV": {"r²SCAN": 1.05, "HSE06": 1.41, "DD-PBE0": 1.75, "HISS": 1.94, "HSE06, relaxed": 1.4}}}, "search": "22 relaxations at neighbouring places, 27 NEBs and 18 saddles, some of which may be the same", "hops": [{"hop": "the spare oxide ion moves on", "the_spare's_place_moves,_whichever_O_takes_it,_by_Å": 4.94, "saddles_on_the_way": 1, "film's_change": {"furthest_move": "O by 2.27 Å", "move_over_0.5_Å": "4 O, 1 In and 1 Ga", "bonds_broken": "6 In–O", "bonds_made": "7 In–O and 1 Ga–O"}, "saddle": {"its_unstable_mode_moves_most": "O", "moving_O's_metals": "In at 2.04 Å (7 O), In at 2.04 Å (5 O)", "atoms_within_3.5_Å_of_the_moving_O_xyz": "O 0.00 0.00 0.00; In 0.87 0.65 1.72; In -0.31 -1.97 -0.43; O 0.02 -1.09 -2.38; Ga -1.17 0.29 -2.35; O 2.41 -0.93 1.26; O 2.25 1.80 0.24; O -1.05 2.05 -1.76; O -2.05 -2.07 0.83; In 2.99 -0.05 -0.51; O -2.71 1.16 0.96; O -0.49 2.40 1.92; In -1.53 2.88 0.09; O -1.18 0.05 3.06; O -2.70 -0.69 -1.79", "imaginary_wavenumber_cm⁻¹": 76}, "end": {"it_is": "an oxide ion", "its_anions": [{"atom": "O", "its_metals_(and_how_many_O_each_has)": "Ga at 2.00 Å (5 O), In at 2.11 Å (6 O), In at 2.12 Å (7 O)", "Bader_charge_e": -1.29}]}, "end_over_the_start_eV": {"r²SCAN": 1.03, "HSE06": 1.08, "DD-PBE0": 1.08, "HISS": 1.18, "HSE06, relaxed": 1.06}, "barrier's_range_across_methods": {"eV": 0.04, "percent_of_their_mean": 3}, "zero-point_change_eV": 0.02, "rates": {"100 °C": {"prefactor_THz": 7.4, "log10_of_the_rate_per_second": {"r²SCAN": -5.9, "HSE06": -5.6, "DD-PBE0": -5.6, "HISS": -5.3, "HSE06, relaxed": -5.4}, "range_in_decades": 0.6}, "250 °C": {"prefactor_THz": 9.3, "log10_of_the_rate_per_second": {"r²SCAN": -0.4, "HSE06": -0.2, "DD-PBE0": -0.2, "HISS": 0.0, "HSE06, relaxed": -0.1}, "range_in_decades": 0.4}, "400 °C": {"prefactor_THz": 10.0, "log10_of_the_rate_per_second": {"r²SCAN": 2.6, "HSE06": 2.8, "DD-PBE0": 2.8, "HISS": 2.9, "HSE06, relaxed": 2.9}, "range_in_decades": 0.3}}}], "barriers_of_the_other_hops_that_were_found,_in_r²SCAN_at_the_lower_cutoff_eV": [1.81, 2.17], "notes": ["r²SCAN's search also met a minimum 0.33 eV under the start, with the defect 6.9 Å away and 13 of the atoms moved by over 0.5 Å. That may be a gain of the film's own.", "In r²SCAN, another charge's lowest form lies under the top of every hop that was found, so it may sooner change its charge. Doing so in place may take more."]}, {"charge": "0", "start": {"it_is": "a peroxide ion", "bonds": ["O–O at 1.456 Å"], "its_anions": [{"atom": "O", "its_metals_(and_how_many_O_each_has)": "Ga at 2.03 Å (5 O), Ga at 2.03 Å (6 O), In at 2.22 Å (6 O)", "Bader_charge_e": -0.77}, {"atom": "O", "its_metals_(and_how_many_O_each_has)": "In at 2.25 Å (6 O), In at 2.29 Å (6 O)", "Bader_charge_e": -0.67}]}, "other_charges'_lowest_forms,_with_electrons_at_the_conduction_edge": {"−1": {"away_Å": 7.5, "over_this_start,_with_that_move_but_no_barrier_eV": {"r²SCAN": -0.31, "HSE06": -0.19, "DD-PBE0": -0.5, "HISS": -0.58, "HSE06, relaxed": -0.25}}, "−2": {"away_Å": 7.4, "over_this_start,_with_that_move_but_no_barrier_eV": {"r²SCAN": -1.36, "HSE06": -1.6, "DD-PBE0": -2.25, "HISS": -2.51, "HSE06, relaxed": -1.65}}}, "search": "36 relaxations at neighbouring places, 20 NEBs and 27 saddles, some of which may be the same", "hops": [{"hop": "the O–O bond passes to another pair of O", "saddles_on_the_way": 3, "film's_change": {"furthest_move": "O by 2.76 Å", "move_over_0.5_Å": "4 O", "bonds_broken": "5 In–O and 2 Ga–O", "bonds_made": "4 In–O and 2 Ga–O"}, "saddle": {"its_unstable_mode_moves_most": "O", "bonds": ["O–O at 1.942 Å", "O–O at 1.978 Å"], "its_anions": [{"atom": "O", "its_metals_(and_how_many_O_each_has)": "In at 2.11 Å (6 O), In at 2.23 Å (6 O), In at 2.32 Å (6 O)", "Bader_charge_e": -0.99}, {"atom": "O", "its_metals_(and_how_many_O_each_has)": "Ga at 1.96 Å (5 O), In at 2.17 Å (6 O), In at 2.23 Å (5 O)", "Bader_charge_e": -0.78}, {"atom": "O", "its_metals_(and_how_many_O_each_has)": "Ga at 2.05 Å (6 O), Ga at 2.12 Å (5 O), In at 2.20 Å (6 O)", "Bader_charge_e": -1.03}], "moving_O's_metals": "Ga at 1.96 Å (5 O), In at 2.17 Å (6 O), In at 2.23 Å (5 O)", "imaginary_wavenumber_cm⁻¹": 261}, "end": {"it_is": "a peroxide ion", "bonds": ["O–O at 1.486 Å"], "its_anions": [{"atom": "O", "its_metals_(and_how_many_O_each_has)": "In at 2.23 Å (6 O), In at 2.31 Å (6 O), In at 2.40 Å (6 O)", "Bader_charge_e": -0.72}, {"atom": "O", "its_metals_(and_how_many_O_each_has)": "Ga at 2.04 Å (5 O), In at 2.15 Å (5 O)", "Bader_charge_e": -0.69}]}, "end_over_the_start_eV": {"r²SCAN": -0.16, "HSE06": -0.24, "DD-PBE0": -0.24, "HISS": -0.29, "HSE06, relaxed": -0.27}, "barrier_eV": {"r²SCAN": 0.89, "HSE06": 1.3, "DD-PBE0": 1.34, "HISS": 1.64, "HSE06, relaxed": 1.27}, "barrier's_range_across_methods": {"eV": 0.75, "percent_of_their_mean": 58}, "zero-point_change_eV": -0.02, "rates": {"100 °C": {"prefactor_THz": 12.0, "log10_of_the_rate_per_second": {"r²SCAN": 1.0, "HSE06": -4.5, "DD-PBE0": -5.0, "HISS": -9.0, "HSE06, relaxed": -4.1}, "range_in_decades": 10.1}, "250 °C": {"prefactor_THz": 11.0, "log10_of_the_rate_per_second": {"r²SCAN": 4.5, "HSE06": 0.5, "DD-PBE0": 0.1, "HISS": -2.7, "HSE06, relaxed": 0.8}, "range_in_decades": 7.2}, "400 °C": {"prefactor_THz": 10.0, "log10_of_the_rate_per_second": {"r²SCAN": 6.3, "HSE06": 3.3, "DD-PBE0": 3.0, "HISS": 0.8, "HSE06, relaxed": 3.5}, "range_in_decades": 5.6}}}], "barriers_of_the_other_hops_that_were_found,_in_r²SCAN_at_the_lower_cutoff_eV": [1.29, 1.51, 1.57, 1.59, 1.69, 1.92], "notes": ["r²SCAN's search also met a minimum 0.18 eV under the start, with the defect 2.9 Å away and 2 of the atoms moved by over 0.5 Å.", "In r²SCAN, HSE06, DD-PBE0, HISS and relaxed HSE06, another charge's lowest form lies under the top of every hop that was found, so it may sooner change its charge in a film that has free electrons. Doing so in place may take more."]}], "note_on_the_runs": "A run of rough relaxations has up to four, with the time of all and the steps of the longest.", "run_times": ["rough r²SCAN relaxations of a search, in our DFT code, 15 runs (181 atoms): 281 to 2,436 s each on 4 vCPUs (AMD EPYC, Intel Xeon).", "rough r²SCAN bands, with their saddles and descents, in our DFT code, 47 runs (181 atoms): 245 to 4,943 s each on 4 vCPUs (AMD EPYC, Intel Xeon).", "r²SCAN saddle search and single point, in our DFT code, 2 runs (181 atoms): 371 to 1,380 s each on 8 vCPUs (Intel Xeon).", "single points in HSE06, DD-PBE0, HISS, with the search for lower states, in our DFT code, 4 runs (181 atoms): 751 to 1,123 s each on 16 vCPUs (AMD EPYC, Intel Xeon).", "HSE06 saddle search and single point, in our DFT code, 2 runs (181 atoms): 755 to 1,020 s each on 16 vCPUs (AMD EPYC).", "r²SCAN relaxation and single point, in our DFT code, 3 runs (181 atoms): 227 to 342 s each on 8 vCPUs (AMD EPYC, Intel Xeon).", "HSE06 relaxation and single point, in our DFT code, 3 runs (181 atoms): 551 to 830 s each on 16 vCPUs (AMD EPYC, Intel Xeon).", "the whole cell's rough r²SCAN force constants, by finite differences, in our DFT code, 5 runs (181 atoms): 186 to 228 s each on one H100.", "single points in HSE06, DD-PBE0, HISS, with the search for lower states, in our DFT code (181 atoms): 46 s on one H100."]}